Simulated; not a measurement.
{"formula": "Sc5AlSb2", "space_group": "I4/mcm", "property": "magnetic ground state among collinear orders", "method": {"name": "r²SCAN", "program": "dft", "known_error": "On metals with no moment on V to Ni or in an f shell in our tests, it told rightly whether a magnet has a net moment or is an antiferromagnet in 4 of 7, gave moments to 7 of 18 that have no magnetic order, and made weak magnets' moments several times too large. Its competing phases and elements may have used any of our builds. Put on one zero, their energies agreed within 0.13 meV per atom in nine of ten, but about one magnetic run in fifty ended in another state."}, "notes": ["The moments are spins alone, and a site's is that within a sphere whose radius is about 0.4 of its atom's shortest bond.", "A label such as Sc1 counts that element's sites, in the structure's order.", "The values with spin–orbit coupling rest on a further run, with no atom moved and the spins started along c. All the others leave it out.", "The polarisation is averaged over about 0.1 eV.", "r²SCAN can give a metal moments that are too large, or that the real one lacks, and can choose the wrong order."], "caution": "Some of these results are doubtful; see the notes after them.", "structure": {"cell": {"a": 11.205, "c": 5.677}, "sites": [["Sc", "4b", 0, 0.5, 0.25], ["Sc", "16k", 0.0781, 0.2148, 0], ["Al", "4a", 0, 0, 0.25], ["Sb", "8h", 0.161, 0.661, 0]], "relaxed_in": "r²SCAN", "starting_structure": "a guess, made by putting other elements into another crystal's structure, and relaxing or resizing it with learned potentials"}, "values": {"magnetic_order": "ferromagnetic", "kind_of_order_is_decided_in_this_method": true, "net_moment_μB_per_formula_unit": 3.83, "magnetisation_T": 0.25, "site_moments_μB": {"Sc1": 0.51, "Sc2": 0.43, "Al": -0.04, "Sb": -0.05}, "spin_polarisation_at_fermi_level_percent": 10, "with_spin_orbit": {"sizes_of_spin_moments_μB": {"Sc": 0.45}, "net_spin_moment_μB_per_formula_unit": 3.87}, "without_it_on_the_same_k_points": {"sizes_of_spin_moments_μB": {"Sc": 0.45}, "net_spin_moment_μB_per_formula_unit": 3.86}, "list_of_orders": [{"order": "parallel spins", "energy_meV_per_magnetic_atom": 0}, {"order": "parallel spins (0.4 μB on only 4/5 of the Sc)", "energy_meV_per_magnetic_atom": 10.0}, {"order": "parallel spins (0.3 μB on only 3/5 of the Sc)", "energy_meV_per_magnetic_atom": 18.9}]}, "ground_state": {"method": "r²SCAN", "program": "dft", "energy_above_hull_meV_per_atom": 0}, "notes_on_the_results": {"notes": ["By their coarse meshes of k-points, the list's energies can be several meV off.", "This is the lowest state found from 13 collinear starts. The list's distances and energies, per Sc, are from rougher runs with fewer k-points, on the structure relaxed from parallel spins. With the two compared states relaxed and with the full k-points, the best other state lies 19.3 meV per Sc higher. The list leaves out further states, from +21 up."]}}